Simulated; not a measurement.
{"formula": "La2Sc3In4", "space_group": "P2_1/c", "property": "orbital make-up of the electronic states", "method": {"name": "r²SCAN, with Löwdin's projections of the states", "program": "our DFT code", "known_error": "In our tests on 61 crystals, our DFT code and VASP agreed within 0.05 eV on a centre and 1 point on a share nine times in ten, but another choice of orbitals often changes a share by 10 to 60% of itself, and typically moves a centre by 0.1 eV, or by 0.3 for an early metal's d and 0.7 for a metal's p."}, "notes": ["Our DFT code projects the states on free atoms' orbitals, made orthogonal by Löwdin's method, and our own script averages over energy, so counts and shares are approximate.", "A shell's centre is the mean energy of the middle 80% of its filled states, over all its element's atoms, and its marks are the means around their 10% and 90% points. Its count includes its share of the bonds, so a formally empty shell has one too.", "Energies are from the Fermi level, and states are counted down to −12 eV, or −17 for La 5d, Sc 3d, In 5s and In 5p. A shell may have gaps between its marks, so its centre is a mean and needn't be a level. Weight in a distant band can pull a mark far out, and the centre too.", "Densities of states are of both spins, and are converged to about 5%, except beside narrow peaks and in dips. Those at the Fermi level are averaged over about 0.1 eV, so beside a steep edge they take in its tail.", "The rest of the states lies in shells that aren't named, such as most elements' outer s, or in no orbital, as between the atoms. Most metals' empty p shells aren't projected on, so their neighbours' counts and shares take in part of that weight.", "The d shells of La and Sc are wide enough to take in part of the neighbours' states, so their weight in the filled states and at the Fermi level can be too high.", "The f shell of La is empty in the free atom, so its count is mixed in from other states, and its weight in the filled states and at the Fermi level depends much on the projection.", "These states are calculated without spin–orbit coupling, which would split In 5p."], "values": {"filled_shells": {"La 5d": {"electrons_per_atom": 2.1, "centre_eV": -1.48, "lower_mark_eV": -5.1, "upper_mark_eV": -0.2}, "La 4f": {"electrons_per_atom": 0.1, "centre_eV": -0.84, "lower_mark_eV": -3.1, "upper_mark_eV": -0.2}, "Sc 3d": {"electrons_per_atom": 1.6, "centre_eV": -1.05, "lower_mark_eV": -4.1, "upper_mark_eV": -0.2}, "In 5s": {"electrons_per_atom": 1.2, "centre_eV": -5.4, "lower_mark_eV": -6.7, "upper_mark_eV": -3.2}, "In 5p": {"electrons_per_atom": 2.5, "centre_eV": -1.38, "lower_mark_eV": -4.0, "upper_mark_eV": -0.3}}, "states_at_the_fermi_level_per_eV_per_atom": 0.59, "mean_states_per_eV_per_atom_in_ranges_from_the_fermi_level": {"−1.5 to 0 eV": 0.98, "−0.3 to 0 eV": 0.9, "0 to 0.3 eV": 0.53, "0 to 1.5 eV": 0.85}, "shares_at_the_fermi_level_percent": {"Sc 3d": 40, "In 5p": 30, "La 5d": 24, "La 4f": 2, "In 5s": 1, "the rest": 4}, "states_at_the_fermi_level_per_eV_per_atom_of_its_element": {"La 5d": 0.63, "La 4f": 0.058, "Sc 3d": 0.71, "In 5s": 0.01, "In 5p": 0.4}}, "structure": {"cell": {"a": 8.173, "b": 8.086, "c": 7.932, "beta": 108.8}, "sites": [["La", "4e", 0.3084, 0.1731, 0.4331], ["Sc", "2a", 0, 0, 0], ["Sc", "4e", 0.2487, 0.6686, 0.2523], ["In", "4e", 0.0007, 0.1274, 0.632], ["In", "4e", 0.4165, 0.5426, 0.6365]], "relaxed_in": "r²SCAN", "starting_structure": "a guess, made by putting other elements into another crystal's structure, and relaxing or resizing it with learned potentials"}, "ground_state": {"method": "r²SCAN", "program": "our DFT code", "energy_above_hull_meV_per_atom": 7, "magnetic_order": "none"}, "notes_on_the_results": {"notes": ["Within 1.5 eV of the Fermi level the density of states, per eV and atom and averaged over about 0.1 eV, is highest (1.45) at −0.65 eV. It stays above half of that from −1.18 to −0.08 eV. Within 1.5 eV of the Fermi level it is lowest (0.40) at +1.35 eV."]}, "run_times": {"this_property": ["Our DFT code, r²SCAN single point with density of states (18 atoms, 5×5×5 k-mesh, 648-point k-mesh for the density of states): 1.9 min on 16 vCPUs (AMD EPYC)."]}}